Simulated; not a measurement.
{"material": "C2/m TaSb₂(001) on P-62m SrAs(10-10)", "family": "metals on semiconductors and insulators", "design": {"substrate": "SrAs", "film": "TaSb2", "fit": 1}, "method": "One abrupt interface between two stoichiometric slabs in vacuum, at 0 K, with the film strained to the substrate. Indices are on the axes of each space group's standard setting. Each crystal was relaxed beforehand in r²SCAN+rVV10 in VASP. The learned potential PET-MAD ranked its faces and endings, and with D3 chose the arrangement, and but for magnetic metals and some other magnets set the film's thinning and inner displacements and each slab's far face, which DFT holds as they are. r²SCAN+rVV10 in our DFT code (PAW, 480 eV, dipole correction) relaxed up to 6 Å on each side of the interface, and the same atoms of each slab alone, for up to three pairs of endings. The values are those of the pair with the highest work of separation less the cost of its two cuts, which is the potential's less what the bare slabs gain in DFT. Band edges are those of the unstrained bulk crystals in HSE06, plus any spin–orbit shift from r²SCAN in VASP, lined up by the atoms' potentials in each slab's middle, and followed to the interface along any field there.", "check_against_measurements": {"summary": "The barriers were compared with published measurements on 249 pairs, whatever face was measured and with a pair's two barriers related by its measured gap, and were 0.45 eV off for electrons and 0.53 for holes (root mean square), with the largest misses on wide gaps. Their differences between two substrates under one metal beat predicting none, though for electrons only narrowly without the gaps of over 5 eV, but those between two metals on one substrate didn't: they were 0.44 eV off against 0.38, though 70% of those measured at 0.2 eV or more had the right sign. The works were compared with those of 62 pairs, mostly from liquid drops on ceramics or glass and then raised by 28% (the median by which the solid metals' calculated surface energies exceed their liquids' measured surface tensions), and were 0.76 J/m² too high on average, most of all on nitrides, SiC and diamond, and their differences were worse than predicting none (1.04 against 0.54 J/m²). The dipole is unchecked. Where two metals' barriers were calculated to differ by 0.65 eV or more, the measured difference was typically a third of that, so a ranking of metals is the calculation's, and may not hold in real contacts. The 25 electron barriers that were calculated at 0.6 eV or less, with 1.5 eV or more for holes, were 0.5 eV too low on average. About a fifth of the library was added after this comparison: most of its magnets, ordered alloys and semimetals, every crystal of over 24 atoms, and those with Pr, Nd or a noble gas. Eleven electron barriers with those metals, seven of them Cr's, were then 0.77 eV off, or 0.43 without Cr on BN, which was 2.2 eV too low. Three more were stopped unfinished.", "properties": {"electron barrier": {"bar": "missed, with an error in a change of substrate of 0.63 eV, against a bar of 0.40 and 1.31 for predicting no change", "least_change_taken_as_resolved": "0.65 eV"}, "hole barrier": {"bar": "missed, with an error in a change of substrate of 0.80 eV, against a bar of 0.40 and 1.71 for predicting no change", "least_change_taken_as_resolved": "0.8 eV"}}, "failed": {"a barrier's change between two metals on one substrate": "an error of 0.44 eV, against a bar of 0.40 and 0.38 for predicting no change", "work of separation": "an error in a change of 1.04 J/m², against a bar of 0.45 and 0.54 for predicting no change"}}, "known_limit": "Against measurements of liquid metals on crystals with a gap, this method's works of separation did worse than predicting no change. They are those of ideal, clean faces, and can be many times the measured ones, above all on diamond, SiC and nitrides.", "warnings": ["Nothing tests how far the two crystals would react in time, or whether this interface could be grown. Other faces, endings or oxygen contents can give very different values."], "caution": "Some of these results are doubtful; see the notes after them.", "substrate": {"formula": "SrAs", "space_group": "P-62m", "lattice_lengths_A": [8.263, 8.263, 6.242], "face": "(10-10)", "cells_in_the_ending": 1, "outer_planes_before_relaxing": "SrAs₂, Sr at 0.3 Å, Sr₂As₂ at 2.5 Å", "on_the_relaxed_bare_face": "each element's outermost atom lies at a depth of 0.0 Å for Sr and 0.0 Å for As", "hse06_gap_eV": 0.57, "r2scan_rvv10_gap_without_spin_orbit_coupling_eV": 0.3, "spin_orbit_coupling_included": true, "bare_ionisation_energy_eV": 3.3, "bare_electron_affinity_eV": 2.73}, "film": {"formula": "TaSb2", "space_group": "C2/m", "lattice_lengths_A": [10.245, 3.672, 8.328], "face": "(001)", "cells_in_the_ending": 1, "outer_planes_before_relaxing": "Ta, Sb at 0.6 Å, Sb at 2.2 Å, Ta at 2.7 Å", "on_the_relaxed_bare_face": "each element's outermost atom lies at a depth of 0.0 Å for Sb and 0.1 Å for Ta", "note": "The lattice lengths are the unstrained crystal's, and the bare levels the strained film's.", "bare_work_function_eV": 3.75}, "fit": "8 cells of TaSb₂(001) on 3 of SrAs(10-10), with [100] along [1-213], in 154.7 Å² and 240 atoms; the film is strained by +4.7% and −1.7% in the plane and −0.9% along its normal", "values": {"electron_barrier_eV": 0.01, "hole_barrier_eV": 0.56, "work_of_separation_J_per_m2": 1.73, "shortest_distance_across_A": 2.52, "interface_dipole_eV": 1.01}, "standard_errors": {"electron_barrier_eV": 0.2, "hole_barrier_eV": 0.2, "interface_dipole_eV": 0.2}, "definitions": {"electron_barrier_eV": "The substrate's conduction edge less the Fermi level.", "hole_barrier_eV": "The Fermi level less the substrate's valence edge.", "work_of_separation_J_per_m2": "The energy to part the interface into two relaxed slabs, with the film still strained.", "shortest_distance_across_A": "The shortest distance between an atom of the substrate and one of the film.", "interface_dipole_eV": "How far joining raises the film's levels against the substrate's, from where a common vacuum level puts them.", "standard_errors": "Rough allowances for tied endings, a field in a slab, charge in r²SCAN's bands or a semimetal's gap on the k-mesh. They aren't statistical, and leave out the method's own error."}, "search": ["the learned potential PET-MAD, with D3's dispersion, relaxed 48 placings of 3 pairs of endings, and has a work of separation of 1.85 J/m² for this one", "SrAs ends, before relaxing and in one cell of its face, in SrAs₂, Sr at 0.3 Å, Sr₂As₂ at 2.5 Å", "TaSb₂ ends, before relaxing and in one cell of its face, in Ta, Sb at 0.6 Å, Sb at 2.2 Å, Ta at 2.7 Å"], "other_endings": ["in the same DFT with TaSb₂ ending in Sb, Ta at 2.0 Å, Sb at 2.5 Å, which ranks 0.33 J/m² behind: electron barrier 0.04 eV, hole barrier 0.53 eV, dipole +1.90 eV and work of separation 1.25 J/m², with a bare work function of 4.67 eV for TaSb₂ and Sb–As nearest across (its joined cell's furthest atom, of Sb, moved 1.41 Å; less sure, for charge in r²SCAN's own bands, states deep in a bare slab's gap, a rearranged joined cell and a rearranged bare slab)", "in the same DFT with TaSb₂ ending in Sb, Sb at 0.5 Å, Ta at 2.5 Å, which ranks 0.79 J/m² behind: electron barrier 0.03 eV, hole barrier 0.54 eV, dipole +1.86 eV and work of separation 0.94 J/m², with a bare work function of 4.62 eV for TaSb₂ and Sb–As nearest across (its joined cell's furthest atom, of Sb, moved 0.56 Å; less sure, for charge in r²SCAN's own bands and states deep in a bare slab's gap)"], "bonding": "shortest distance across 2.52 Å (Ta–As, the film's atom first); contacts within 1.17 times their covalent radii and 0.7 Å of both atoms' shortest: Ta–As 6.5 per nm² at 2.52–2.77 Å, Ta–Sr 2.6 per nm² at 3.16–3.84 Å, Sb–Sr 6.5 per nm² at 3.21–3.87 Å", "structure": {"cell_A": [[6.242, 8.263, 0.0], [-12.484, 8.263, 0.0], [0.0, 0.0, 56.0]], "symbols": "Sr As As Sr Sr Sr As As Sr As As Sr Sr As As Sr Sr Sr As As Sr As As Sr Sr As As Sr Sr Sr As As Sr As As Sr Sr As As Sr Sr Sr As As Sr As As Sr Sr As As Sr Sr Sr As As Sr As As Sr Sr As As Sr Sr Sr As As Sr As As Sr Sr As As Sr Sr Sr As As Sr As As Sr Sr As As Sr Sr Sr As As Sr As As Sr Sr As As Sr Sr Sr As As Sr As As Sr Sr As As Sr Sr Sr As As Sr As As Sr Sr As As Sr Sr Sr As As Sr As As Sr Sr As As Sr Sr Sr As As Sr As As Sr Sb Sb Ta Sb Sb Ta Sb Sb Ta Sb Sb Ta Sb Sb Ta Sb Sb Ta Sb Sb Ta Sb Sb Ta Sb Sb Ta Sb Sb Ta Sb Sb Ta Sb Sb Ta Sb Sb Ta Sb Sb Ta Sb Sb Ta Sb Sb Ta Sb Sb Ta Sb Sb Ta Sb Sb Ta Sb Sb Ta Sb Sb Ta Sb Sb Ta Sb Sb Ta Sb Sb Ta Sb Sb Ta Sb Sb Ta Sb Sb Ta Sb Sb Ta Sb Sb Ta Sb Sb Ta Sb Sb Ta Sb Sb Ta", "substrate_atoms": 144, "positions_from_the_learned_potential_A": [[-3.12, 10.59, 7.51], [-7.5, 8.29, 7.6], [-11.24, 8.29, 7.6], [-6.24, 13.87, 7.74], [-6.25, 9.85, 9.95], [-9.36, 7.09, 9.89], [-1.86, 12.41, 9.79], [-4.38, 12.41, 9.8], [-6.24, 13.68, 12.1], [-1.28, 8.26, 12.27], [-4.97, 8.26, 12.27], [-3.12, 10.93, 12.42], [-9.36, 6.8, 14.5], [-1.28, 12.39, 14.65], [-4.97, 12.39, 14.65], [-6.24, 9.54, 14.82], [-6.24, 13.96, 17.04], [-3.12, 11.2, 17.04], [-1.88, 8.26, 17.04], [-4.37, 8.26, 17.04], [-6.24, 9.54, 19.26], [-1.28, 12.39, 19.42], [-4.97, 12.39, 19.42], [-9.36, 6.8, 19.58], [-3.12, 10.93, 21.65], [-7.52, 8.26, 21.81], [-11.21, 8.26, 21.81], [-6.24, 13.68, 21.97], [-6.24, 9.83, 24.19], [-9.36, 7.06, 24.19], [-1.88, 12.39, 24.19], [-4.37, 12.39, 24.19], [-6.24, 13.68, 26.41], [-1.28, 8.26, 26.58], [-4.97, 8.26, 26.58], [-3.12, 10.93, 26.74], [-9.36, 6.8, 28.81], [-1.28, 12.39, 28.96], [-4.97, 12.39, 28.96], [-6.24, 9.54, 29.13], [-6.34, 14.1, 31.06], [-3.24, 11.16, 31.41], [-1.95, 8.33, 31.33], [-4.5, 8.27, 31.44], [-6.78, 8.95, 33.8], [-7.77, 5.34, 34.16], [-7.01, 12.3, 33.49], [-4.67, 14.64, 34.03], [-9.36, 10.59, 7.51], [4.99, 8.29, 7.6], [1.25, 8.29, 7.6], [0.0, 5.6, 7.74], [-0.0, 1.59, 9.95], [3.12, 7.09, 9.89], [-8.11, 12.41, 9.79], [1.87, 4.14, 9.8], [0.0, 5.41, 12.1], [-7.52, 8.26, 12.27], [-11.21, 8.26, 12.27], [-9.36, 10.93, 12.42], [3.12, 6.8, 14.5], [-7.52, 12.39, 14.65], [1.28, 4.13, 14.65], [-0.0, 1.28, 14.82], [-0.0, 5.7, 17.04], [-9.36, 11.2, 17.04], [-8.12, 8.26, 17.04], [-10.61, 8.26, 17.04], [-0.0, 1.28, 19.26], [-7.52, 12.39, 19.42], [1.28, 4.13, 19.42], [3.12, 6.8, 19.58], [-9.36, 10.93, 21.65], [4.97, 8.26, 21.81], [1.28, 8.26, 21.81], [-0.0, 5.41, 21.97], [0.0, 1.57, 24.19], [3.12, 7.06, 24.19], [-8.12, 12.39, 24.19], [1.88, 4.13, 24.19], [-0.0, 5.41, 26.41], [-7.52, 8.26, 26.58], [-11.21, 8.26, 26.58], [-9.36, 10.93, 26.74], [3.12, 6.8, 28.81], [-7.52, 12.39, 28.96], [1.28, 4.13, 28.96], [-0.0, 1.28, 29.13], [-0.01, 5.71, 31.44], [-9.16, 11.15, 31.24], [-8.13, 8.26, 31.17], [-10.61, 8.23, 31.44], [0.36, 1.87, 33.42], [2.91, 4.05, 34.14], [0.04, 6.3, 34.46], [3.47, 7.19, 33.77], [-3.12, 2.33, 7.51], [-1.25, 8.29, 7.6], [-5.0, 8.29, 7.6], [-6.24, 5.6, 7.74], [-0.0, 9.85, 9.95], [-3.12, 7.09, 9.89], [-1.86, 4.14, 9.79], [-4.38, 4.14, 9.8], [-6.24, 5.41, 12.1], [4.97, 8.26, 12.27], [1.28, 8.26, 12.27], [-3.12, 2.66, 12.42], [-3.12, 6.8, 14.5], [-1.28, 4.13, 14.65], [-4.97, 4.13, 14.65], [0.0, 9.54, 14.82], [-6.24, 5.7, 17.04], [-3.12, 2.93, 17.04], [4.37, 8.26, 17.04], [1.88, 8.26, 17.04], [0.0, 9.54, 19.26], [-1.28, 4.13, 19.42], [-4.97, 4.13, 19.42], [-3.12, 6.8, 19.58], [-3.12, 2.66, 21.65], [-1.28, 8.26, 21.81], [-4.97, 8.26, 21.81], [-6.24, 5.41, 21.97], [-0.0, 9.83, 24.19], [-3.12, 7.06, 24.19], [-1.88, 4.13, 24.19], [-4.37, 4.13, 24.19], [-6.24, 5.41, 26.41], [4.97, 8.26, 26.58], [1.28, 8.26, 26.58], [-3.12, 2.66, 26.74], [-3.12, 6.8, 28.81], [-1.28, 4.13, 28.96], [-4.97, 4.13, 28.96], [-0.0, 9.54, 29.13], [-6.31, 5.65, 31.47], [-3.15, 2.86, 31.18], [4.44, 8.36, 31.23], [1.92, 8.24, 31.28], [0.06, 9.39, 33.55], [-1.88, 3.92, 33.8], [-4.49, 3.66, 33.91], [-3.17, 6.74, 33.8], [-8.11, 13.77, 48.49], [4.02, 8.32, 47.86], [-7.44, 14.75, 45.84], [-11.88, 8.82, 45.34], [3.9, 8.07, 43.72], [-8.36, 13.53, 43.17], [-11.99, 8.65, 41.2], [-7.48, 14.75, 40.7], [2.92, 6.78, 38.74], [4.61, 9.16, 38.18], [-7.58, 14.6, 36.6], [-12.01, 8.71, 36.41], [-0.31, 2.41, 48.49], [-0.66, 5.22, 47.86], [0.36, 3.38, 45.84], [2.16, 5.73, 45.34], [-0.79, 4.97, 43.72], [-0.56, 2.16, 43.17], [2.05, 5.56, 41.2], [0.33, 3.39, 40.7], [-1.77, 3.68, 38.71], [0.11, 5.97, 38.32], [0.2, 3.24, 36.53], [1.98, 5.53, 36.13], [1.25, 7.57, 48.49], [0.9, 10.39, 47.86], [1.92, 8.55, 45.84], [-2.52, 2.63, 45.34], [0.77, 10.14, 43.72], [1.0, 7.33, 43.17], [-2.63, 2.46, 41.2], [1.89, 8.55, 40.7], [-0.13, 8.88, 38.74], [1.6, 11.22, 38.1], [1.86, 8.45, 36.54], [-2.66, 2.66, 35.97], [-3.43, 4.48, 48.49], [-3.78, 7.29, 47.86], [-2.76, 5.45, 45.84], [-0.96, 7.79, 45.34], [-3.91, 7.04, 43.72], [-3.68, 4.23, 43.17], [-1.07, 7.62, 41.2], [-2.8, 5.45, 40.7], [-4.87, 5.75, 38.77], [-3.03, 8.06, 38.39], [-2.9, 5.4, 36.72], [-1.02, 7.63, 36.38], [-1.87, 9.64, 48.49], [-2.22, 12.45, 47.86], [-1.2, 10.61, 45.84], [-5.64, 4.69, 45.34], [-2.35, 12.2, 43.72], [-2.12, 9.39, 43.17], [-5.75, 4.52, 41.2], [-1.24, 10.62, 40.7], [-3.29, 10.93, 38.71], [-1.4, 13.18, 38.25], [-1.31, 10.47, 36.42], [-5.74, 4.59, 35.96], [-6.55, 6.54, 48.49], [-6.9, 9.36, 47.86], [-5.88, 7.52, 45.84], [-4.08, 9.86, 45.34], [-7.03, 9.1, 43.72], [-6.8, 6.3, 43.17], [-4.19, 9.69, 41.2], [-5.92, 7.52, 40.7], [-7.98, 7.81, 38.72], [-6.28, 10.15, 38.09], [-5.86, 7.35, 36.57], [-4.04, 9.69, 36.36], [-4.99, 11.71, 48.49], [-5.34, 14.52, 47.86], [-4.32, 12.68, 45.84], [-8.76, 6.76, 45.34], [-5.47, 14.27, 43.72], [-5.24, 11.46, 43.17], [-8.87, 6.59, 41.2], [-4.36, 12.68, 40.7], [-6.43, 12.95, 38.71], [-4.56, 15.2, 38.2], [-4.48, 12.46, 36.46], [-8.64, 6.51, 36.26], [-9.67, 8.61, 48.49], [-10.02, 11.42, 47.86], [-9.0, 9.58, 45.84], [-7.2, 11.92, 45.34], [-10.15, 11.17, 43.72], [-9.92, 8.36, 43.17], [-7.31, 11.75, 41.2], [-9.04, 9.58, 40.7], [-11.09, 9.86, 38.72], [-9.32, 12.18, 38.17], [-9.19, 9.33, 36.3], [-7.45, 11.84, 36.01]], "relaxed_positions_A": [[-3.12, 10.59, 7.51], [-7.5, 8.29, 7.6], [-11.24, 8.29, 7.6], [-6.24, 13.87, 7.74], [-6.25, 9.85, 9.95], [-9.36, 7.09, 9.89], [-1.86, 12.41, 9.79], [-4.38, 12.41, 9.8], [-6.24, 13.68, 12.1], [-1.28, 8.26, 12.27], [-4.97, 8.26, 12.27], [-3.12, 10.93, 12.42], [-9.36, 6.8, 14.5], [-1.28, 12.39, 14.65], [-4.97, 12.39, 14.65], [-6.24, 9.54, 14.82], [-6.24, 13.96, 17.04], [-3.12, 11.2, 17.04], [-1.88, 8.26, 17.04], [-4.37, 8.26, 17.04], [-6.24, 9.54, 19.26], [-1.28, 12.39, 19.42], [-4.97, 12.39, 19.42], [-9.36, 6.8, 19.58], [-3.12, 10.93, 21.65], [-7.52, 8.26, 21.81], [-11.21, 8.26, 21.81], [-6.24, 13.68, 21.97], [-6.24, 9.83, 24.19], [-9.36, 7.06, 24.19], [-1.88, 12.39, 24.19], [-4.37, 12.39, 24.19], [-6.24, 13.68, 26.41], [-1.28, 8.26, 26.58], [-4.97, 8.26, 26.58], [-3.12, 10.93, 26.74], [-9.36, 6.8, 28.81], [-1.28, 12.39, 28.96], [-4.97, 12.39, 28.96], [-6.24, 9.54, 29.13], [-6.34, 14.09, 31.07], [-3.46, 11.14, 31.55], [-2.0, 8.34, 31.35], [-4.52, 8.18, 31.41], [-6.74, 8.84, 33.79], [-7.74, 5.43, 34.25], [-6.48, 12.07, 33.39], [-4.47, 14.53, 33.91], [-9.36, 10.59, 7.51], [4.99, 8.29, 7.6], [1.25, 8.29, 7.6], [0.0, 5.6, 7.74], [-0.0, 1.59, 9.95], [3.12, 7.09, 9.89], [-8.11, 12.41, 9.79], [1.87, 4.14, 9.8], [0.0, 5.41, 12.1], [-7.52, 8.26, 12.27], [-11.21, 8.26, 12.27], [-9.36, 10.93, 12.42], [3.12, 6.8, 14.5], [-7.52, 12.39, 14.65], [1.28, 4.13, 14.65], [0.0, 1.28, 14.82], [0.0, 5.7, 17.04], [-9.36, 11.2, 17.04], [-8.12, 8.26, 17.04], [-10.61, 8.26, 17.04], [0.0, 1.28, 19.26], [-7.52, 12.39, 19.42], [1.28, 4.13, 19.42], [3.12, 6.8, 19.58], [-9.36, 10.93, 21.65], [4.97, 8.26, 21.81], [1.28, 8.26, 21.81], [0.0, 5.41, 21.97], [0.0, 1.57, 24.19], [3.12, 7.06, 24.19], [-8.12, 12.39, 24.19], [1.88, 4.13, 24.19], [0.0, 5.41, 26.41], [-7.52, 8.26, 26.58], [-11.21, 8.26, 26.58], [-9.36, 10.93, 26.74], [3.12, 6.8, 28.81], [-7.52, 12.39, 28.96], [1.28, 4.13, 28.96], [0.0, 1.28, 29.13], [0.01, 5.72, 31.44], [-9.05, 11.17, 31.37], [-8.13, 8.23, 31.17], [-10.61, 8.25, 31.4], [0.41, 1.88, 33.46], [2.84, 4.07, 34.27], [-0.03, 6.27, 34.51], [3.6, 7.33, 33.86], [-3.12, 2.33, 7.51], [-1.25, 8.29, 7.6], [-5.0, 8.29, 7.6], [-6.24, 5.6, 7.74], [-0.0, 9.85, 9.95], [-3.12, 7.09, 9.89], [-1.86, 4.14, 9.79], [-4.38, 4.14, 9.8], [-6.24, 5.41, 12.1], [4.97, 8.26, 12.27], [1.28, 8.26, 12.27], [-3.12, 2.66, 12.42], [-3.12, 6.8, 14.5], [-1.28, 4.13, 14.65], [-4.97, 4.13, 14.65], [0.0, 9.54, 14.82], [-6.24, 5.7, 17.04], [-3.12, 2.93, 17.04], [4.37, 8.26, 17.04], [1.88, 8.26, 17.04], [0.0, 9.54, 19.26], [-1.28, 4.13, 19.42], [-4.97, 4.13, 19.42], [-3.12, 6.8, 19.58], [-3.12, 2.66, 21.65], [-1.28, 8.26, 21.81], [-4.97, 8.26, 21.81], [-6.24, 5.41, 21.97], [0.0, 9.83, 24.19], [-3.12, 7.06, 24.19], [-1.88, 4.13, 24.19], [-4.37, 4.13, 24.19], [-6.24, 5.41, 26.41], [4.97, 8.26, 26.58], [1.28, 8.26, 26.58], [-3.12, 2.66, 26.74], [-3.12, 6.8, 28.81], [-1.28, 4.13, 28.96], [-4.97, 4.13, 28.96], [0.0, 9.54, 29.13], [-6.34, 5.55, 31.5], [-3.12, 2.93, 31.31], [4.44, 8.39, 31.23], [1.95, 8.26, 31.3], [0.05, 9.33, 33.53], [-1.59, 4.17, 33.75], [-4.59, 3.58, 34.02], [-3.27, 6.73, 33.85], [-8.13, 13.81, 48.53], [4.0, 8.36, 47.9], [-7.46, 14.78, 45.87], [-11.9, 8.86, 45.38], [3.87, 8.1, 43.75], [-8.38, 13.56, 43.2], [-12.01, 8.69, 41.24], [-7.5, 14.78, 40.73], [2.91, 6.81, 38.73], [4.64, 9.22, 38.13], [-7.53, 14.63, 36.67], [-11.89, 8.72, 36.4], [-0.33, 2.44, 48.53], [-0.68, 5.26, 47.9], [0.34, 3.42, 45.87], [2.14, 5.76, 45.38], [-0.81, 5.0, 43.75], [-0.58, 2.2, 43.2], [2.03, 5.59, 41.24], [0.3, 3.42, 40.73], [-1.76, 3.72, 38.76], [0.11, 6.04, 38.34], [0.19, 3.26, 36.56], [1.96, 5.54, 36.12], [1.23, 7.61, 48.53], [0.88, 10.42, 47.9], [1.9, 8.58, 45.87], [-2.54, 2.66, 45.38], [0.75, 10.17, 43.75], [0.98, 7.36, 43.2], [-2.65, 2.49, 41.24], [1.87, 8.58, 40.73], [-0.13, 8.87, 38.75], [1.64, 11.26, 38.1], [1.79, 8.45, 36.49], [-2.67, 2.78, 35.85], [-3.45, 4.51, 48.53], [-3.8, 7.32, 47.9], [-2.78, 5.48, 45.87], [-0.98, 7.83, 45.38], [-3.93, 7.07, 43.75], [-3.7, 4.26, 43.2], [-1.09, 7.66, 41.24], [-2.82, 5.49, 40.73], [-4.9, 5.78, 38.78], [-3.05, 8.12, 38.4], [-2.88, 5.42, 36.76], [-1.08, 7.71, 36.41], [-1.89, 9.67, 48.53], [-2.24, 12.49, 47.9], [-1.22, 10.65, 45.87], [-5.66, 4.73, 45.38], [-2.37, 12.23, 43.75], [-2.14, 9.43, 43.2], [-5.77, 4.56, 41.24], [-1.26, 10.65, 40.73], [-3.36, 10.94, 38.72], [-1.44, 13.24, 38.28], [-1.33, 10.53, 36.37], [-5.82, 4.65, 35.96], [-6.57, 6.58, 48.53], [-6.92, 9.39, 47.9], [-5.9, 7.55, 45.87], [-4.1, 9.89, 45.38], [-7.05, 9.14, 43.75], [-6.82, 6.33, 43.2], [-4.21, 9.72, 41.24], [-5.94, 7.55, 40.73], [-7.94, 7.81, 38.75], [-6.27, 10.24, 38.09], [-5.9, 7.4, 36.61], [-4.05, 9.79, 36.37], [-5.01, 11.74, 48.53], [-5.36, 14.55, 47.9], [-4.34, 12.71, 45.87], [-8.78, 6.79, 45.38], [-5.49, 14.3, 43.75], [-5.26, 11.49, 43.2], [-8.89, 6.62, 41.24], [-4.38, 12.72, 40.73], [-6.46, 13.0, 38.74], [-4.57, 15.29, 38.33], [-4.43, 12.56, 36.53], [-8.74, 6.67, 36.34], [-9.69, 8.64, 48.53], [-10.04, 11.45, 47.9], [-9.02, 9.61, 45.87], [-7.22, 11.96, 45.38], [-10.17, 11.2, 43.75], [-9.94, 8.4, 43.2], [-7.33, 11.79, 41.24], [-9.06, 9.62, 40.73], [-11.21, 9.91, 38.72], [-9.3, 12.22, 38.19], [-9.17, 9.46, 36.23], [-7.45, 11.94, 35.87]], "largest_force_eV_per_A": 0.077}, "notes_on_the_results": {"warnings": ["Alone, the slab of SrAs has states deep in its gap, as a face that isn't fully reconstructed does. Its bare levels, the dipole and the work may therefore be far from a real surface's, and so may the line-up where the crystals hardly bond.", "The Fermi level has reached r²SCAN's own conduction band, whose carriers hold it back, so the barriers are less sure. The edges are read just behind the relaxed atoms.", "TaSb₂ has few states at its Fermi level, which its faces, strain or doping can therefore move, and it's calculated without spin–orbit coupling.", "The joined cell has rearranged, moving an atom of As in SrAs by 2.6 Å, and another search could end elsewhere.", "The crystals have begun to react or mix, and the values include that. These atoms have lost at least half of their shortest bonds to their own crystal, and are bonded to the other: 1 As of SrAs (from As to Ta)."]}, "run_times": ["structure search with the learned potential PET-MAD and D3 (240 atoms): 477 s on 16 vCPUs (AMD EPYC).", "r²SCAN+rVV10 potentials and edges of a bulk crystal in our DFT code (12 atoms): 8 s on 16 vCPUs (AMD EPYC).", "HSE06 band edges of a bulk crystal in our DFT code (12 atoms): 22 s on 16 vCPUs (AMD EPYC).", "r²SCAN+rVV10 relaxation of a slab in our DFT code (240 atoms): 1,611 s on 60 vCPUs (AMD EPYC).", "r²SCAN+rVV10 single point of a slab in our DFT code, 3 runs (240 atoms): 381 to 671 s each on 60 vCPUs (AMD EPYC).", "r²SCAN+rVV10 relaxation of a slab in our DFT code, 6 runs (96 to 240 atoms): 220 to 2,496 s each on 16 vCPUs (Intel Xeon).", "r²SCAN+rVV10 single point of a slab in our DFT code, 4 runs (96 to 144 atoms): 149 to 590 s each on 16 vCPUs (Intel Xeon).", "r²SCAN+rVV10 relaxation of a slab in our DFT code, with no result as it stopped with an error, 2 runs: 1,122 s each on 16 vCPUs (AMD EPYC, Intel Xeon)."]}